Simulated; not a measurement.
{"formula": "Ca4MgSi2N6", "space_group": "Fddd", "property": "phonon spectrum", "method": {"name": "harmonic phonons by finite displacements in r²SCAN", "program": "The DFT code for the forces and phonopy 4.13 for the interpolation, with our own scripts for the force constants and sums", "known_error": "In our tests of r²SCAN on insulators without moments, the highest optical frequency at Γ, without any longitudinal shift, was typically 1.3% from the measured one (91 crystals) and the entropy at 298 K 1.2% (62), with nine in ten within about 6 and 4%, but one soft polar mode was 30% too low."}, "notes": ["The force constants are from frozen waves at 5 distinct wavevectors, on a superlattice that is at least 12 Å across.", "The LO–TO splitting is from Born charges and ε∞ found by perturbation theory with r²SCAN.", "The optical frequencies at Γ are without the shift of the longitudinal modes.", "The sums over the modes are given whether or not the crystal survives to each temperature, and leave out anharmonicity and thermal expansion.", "An instability between the calculated wavevectors could be missed, as could a weak one to a uniform strain.", "The Debye temperature is that of a Debye spectrum with the same mean frequency, and can lie far from the usual one, which rests on the sound waves.", "The dispersion's lines are in the reciprocal axes of the conventional cell, and run from Γ up to the wave that doubles the primitive cell. A point with * is interpolated, which is least sure for the lowest branches, and can make a real mode imaginary. At ζ = 0 the longitudinal modes have their shift for that direction.", "Wavevectors q are in the reciprocal axes of the conventional cell.", "The remaining notes are on the crystal's structure and ground state.", "The gap in r²SCAN is typically 20 to 30% too narrow, by our tests."], "structure": {"origin_choice": 2, "cell": {"a": 7.559, "b": 9.624, "c": 19.273}, "sites": [["Ca", "16g", 0.125, 0.125, 0.2876], ["Ca", "16g", 0.125, 0.125, 0.4729], ["Mg", "8a", 0.125, 0.125, 0.125], ["Si", "16e", 0.4682, 0.125, 0.125], ["N", "16f", 0.125, 0.4852, 0.125], ["N", "32h", 0.0884, 0.371, 0.4481]], "relaxed_in": "r²SCAN", "starting_structure": "a guess, made by putting other elements into another crystal's structure, and relaxing or resizing it with learned potentials"}, "values": {"has_imaginary_modes": false, "highest_frequency_cm-1": 960, "optical_frequencies_at_gamma_cm-1": [61, 65, 114, 116, 130, 130, 134, 142, 150, 151, 171, 171, 181, 191, 192, 196, 198, 203, 208, 211, 230, 238, 249, 260, 260, 261, 274, 281, 288, 289, 290, 290, 311, 317, 319, 325, 325, 373, 383, 403, 405, 413, 420, 448, 451, 451, 453, 473, 474, 478, 485, 486, 490, 493, 494, 552, 564, 612, 618, 626, 628, 709, 709, 725, 726, 726, 728, 821, 823, 840, 842, 866, 893, 919, 939], "highest_longitudinal_frequency_at_gamma_cm-1": 960, "frequencies_at_zone_boundary_cm-1": {"q = (0, 0, 1)": [49, 49, 64, 64, 96, 96, 127, 127, 139, 139, 155, 155, 162, 162, 165, 165, 182, 182, 187, 187, 210, 210, 223, 223, 243, 243, 256, 256, 284, 284, 293, 293, 301, 301, 305, 305, 318, 318, 326, 326, 398, 398, 410, 410, 415, 415, 448, 448, 453, 453, 465, 465, 480, 480, 494, 494, 494, 494, 566, 566, 615, 615, 626, 626, 707, 707, 726, 726, 730, 730, 822, 822, 840, 840, 903, 903, 953, 953], "q = (1/2, 1/2, 1/2)": [74, 96, 99, 104, 106, 123, 124, 130, 136, 152, 158, 167, 169, 176, 185, 189, 190, 198, 200, 207, 212, 214, 218, 228, 237, 241, 245, 266, 272, 273, 283, 288, 294, 297, 308, 308, 311, 319, 322, 323, 330, 335, 346, 348, 404, 415, 427, 430, 467, 469, 480, 482, 489, 492, 496, 527, 540, 544, 546, 558, 604, 607, 621, 624, 710, 711, 732, 734, 754, 768, 838, 843, 851, 866, 882, 897, 900, 912], "q = (0, 1, 0)": [83, 83, 114, 114, 127, 127, 136, 136, 138, 138, 154, 154, 158, 158, 178, 178, 195, 195, 214, 214, 218, 218, 222, 222, 235, 235, 241, 241, 246, 246, 268, 268, 278, 278, 316, 316, 327, 327, 330, 330, 370, 370, 372, 372, 441, 441, 446, 446, 460, 460, 472, 472, 474, 474, 492, 492, 493, 493, 557, 557, 609, 609, 616, 616, 732, 732, 740, 740, 766, 766, 823, 823, 844, 844, 893, 893, 912, 912], "q = (1, 0, 0)": [92, 92, 100, 100, 122, 122, 134, 134, 143, 143, 162, 162, 172, 172, 177, 177, 202, 202, 203, 203, 211, 211, 215, 215, 228, 228, 253, 253, 258, 258, 272, 272, 283, 283, 294, 294, 316, 316, 332, 332, 372, 372, 374, 374, 441, 441, 451, 451, 466, 466, 472, 472, 475, 475, 484, 484, 497, 497, 558, 558, 609, 609, 617, 617, 732, 732, 740, 740, 757, 757, 822, 822, 844, 844, 899, 899, 910, 910]}, "dispersion_cm-1": {"(ζ, 0, 0)": {"ζ = 0": [0, 0, 0, 65, 90, 114, 116, 129, 130, 134, 142, 151, 165, 171, 171, 181, 192, 196, 198, 203, 208, 211, 230, 232, 238, 249, 260, 260, 261, 274, 281, 288, 289, 290, 290, 312, 317, 319, 325, 325, 373, 383, 403, 405, 413, 420, 451, 451, 453, 465, 473, 474, 478, 485, 486, 490, 494, 552, 555, 564, 612, 618, 626, 628, 709, 725, 726, 727, 728, 750, 823, 840, 842, 866, 893, 907, 919, 939], "ζ = 1/2*": [63, 81, 100, 104, 114, 121, 122, 135, 144, 148, 149, 156, 165, 175, 180, 182, 194, 194, 196, 202, 213, 224, 233, 242, 247, 249, 251, 262, 270, 277, 280, 287, 294, 294, 297, 301, 312, 318, 321, 326, 326, 338, 343, 349, 385, 402, 444, 444, 467, 468, 476, 487, 492, 493, 493, 533, 540, 543, 544, 556, 607, 608, 616, 617, 717, 731, 737, 743, 744, 747, 840, 845, 851, 862, 875, 898, 913, 915], "ζ = 1": [92, 92, 100, 100, 122, 122, 134, 134, 143, 143, 162, 162, 172, 172, 177, 177, 202, 202, 203, 203, 211, 211, 215, 215, 228, 228, 253, 253, 258, 258, 272, 272, 283, 283, 294, 294, 316, 316, 332, 332, 372, 372, 374, 374, 441, 441, 451, 451, 466, 466, 472, 472, 475, 475, 484, 484, 497, 497, 558, 558, 609, 609, 617, 617, 732, 732, 740, 740, 757, 757, 822, 822, 844, 844, 899, 899, 910, 910]}, "(0, ζ, 0)": {"ζ = 0": [0, 0, 0, 61, 67, 114, 116, 129, 130, 134, 142, 150, 151, 171, 171, 181, 191, 192, 198, 203, 206, 208, 211, 230, 238, 249, 260, 260, 262, 274, 288, 289, 290, 290, 311, 317, 319, 325, 325, 361, 373, 383, 403, 405, 413, 420, 448, 451, 451, 453, 474, 478, 485, 486, 490, 493, 494, 517, 552, 564, 612, 618, 626, 628, 709, 709, 725, 726, 728, 803, 821, 823, 840, 842, 866, 893, 919, 939], "ζ = 1/2*": [40, 67, 94, 101, 118, 118, 124, 133, 133, 136, 143, 147, 168, 169, 178, 182, 185, 191, 192, 202, 205, 216, 222, 224, 229, 229, 257, 260, 267, 267, 273, 278, 278, 291, 297, 315, 322, 328, 333, 353, 364, 378, 387, 391, 435, 440, 445, 447, 449, 451, 472, 476, 479, 482, 486, 492, 495, 508, 552, 563, 612, 615, 617, 617, 721, 724, 731, 733, 745, 790, 821, 823, 842, 843, 873, 902, 916, 922], "ζ = 1": [83, 83, 114, 114, 127, 127, 136, 136, 138, 138, 154, 154, 158, 158, 178, 178, 195, 195, 214, 214, 218, 218, 222, 222, 235, 235, 241, 241, 246, 246, 268, 268, 278, 278, 316, 316, 327, 327, 330, 330, 370, 370, 372, 372, 441, 441, 446, 446, 460, 460, 472, 472, 474, 474, 492, 492, 493, 493, 557, 557, 609, 609, 616, 616, 732, 732, 740, 740, 766, 766, 823, 823, 844, 844, 893, 893, 912, 912]}, "(0, 0, ζ)": {"ζ = 0": [0, 0, 0, 61, 65, 116, 129, 130, 134, 142, 150, 151, 160, 171, 171, 181, 191, 192, 196, 198, 203, 208, 230, 238, 249, 260, 260, 261, 269, 274, 281, 288, 289, 290, 292, 311, 317, 319, 325, 338, 373, 403, 405, 413, 420, 424, 448, 451, 451, 453, 473, 474, 478, 485, 487, 490, 493, 494, 564, 565, 612, 618, 626, 628, 709, 709, 725, 726, 727, 728, 821, 823, 840, 842, 893, 919, 939, 960], "ζ = 1/2*": [27, 36, 62, 63, 70, 104, 118, 132, 135, 143, 150, 152, 161, 168, 170, 179, 188, 191, 195, 195, 208, 208, 217, 228, 240, 247, 263, 265, 275, 278, 288, 288, 294, 298, 299, 307, 319, 322, 322, 334, 379, 404, 408, 415, 417, 419, 448, 450, 452, 453, 469, 471, 475, 483, 491, 492, 493, 494, 565, 566, 613, 618, 626, 627, 708, 708, 725, 726, 728, 729, 821, 823, 840, 841, 896, 913, 945, 958], "ζ = 1": [49, 49, 64, 64, 96, 96, 127, 127, 139, 139, 155, 155, 162, 162, 165, 165, 182, 182, 187, 187, 210, 210, 223, 223, 243, 243, 256, 256, 284, 284, 293, 293, 301, 301, 305, 305, 318, 318, 326, 326, 398, 398, 410, 410, 415, 415, 448, 448, 453, 453, 465, 465, 480, 480, 494, 494, 494, 494, 566, 566, 615, 615, 626, 626, 707, 707, 726, 726, 730, 730, 822, 822, 840, 840, 903, 903, 953, 953]}}, "density_of_states": {"bin_width_cm-1": 50, "percent_of_modes": [0, 4, 10, 11, 11, 9, 9, 4, 4, 10, 4, 2, 5, 0, 6, 2, 4, 3, 3, 0]}, "mean_frequency_cm-1": 402, "mean_frequency_by_element_cm-1": {"Ca": 208, "Mg": 307, "Si": 522, "N": 508}, "debye_temperature_of_the_mean_frequency_K": 772, "widest_gap_cm-1": 79, "branch_groups": [{"branches": 60, "range_cm-1": [0, 566], "kinetic_energy_percent": {"Ca": 40, "N": 39, "Si": 12}}, {"branches": 4, "range_cm-1": [604, 628], "kinetic_energy_percent": {"N": 79, "Si": 19}}, {"branches": 6, "range_cm-1": [707, 803], "kinetic_energy_percent": {"N": 67, "Si": 31}}, {"branches": 8, "range_cm-1": [821, 960], "kinetic_energy_percent": {"N": 70, "Si": 30}}], "zero_point_energy_meV_per_atom": 74.8, "vibrational_free_energy_meV_per_atom": {"50 K": 75, "100 K": 74, "200 K": 66, "298 K": 51, "600 K": -28, "1000 K": -188}, "vibrational_entropy_J_per_K_mol_atoms": {"50 K": 0.8, "100 K": 3.9, "200 K": 11.1, "298 K": 17.6, "600 K": 32.0, "1000 K": 44.0}, "isochoric_heat_capacity_J_per_K_mol_atoms": {"50 K": 2.2, "100 K": 7.0, "200 K": 14.1, "298 K": 18.1, "600 K": 22.6, "1000 K": 24.0}, "isochoric_specific_heat_at_298_K_J_per_g_K": 0.723, "mean_on_site_force_constant_N_per_m": {"Ca": 121, "Mg": 163, "Si": 557, "N": 256}, "rms_displacement_along_one_axis_at_298_K_Å": {"Ca": 0.091, "Mg": 0.089, "Si": 0.065, "N": 0.083}, "rms_displacement_along_one_axis_at_0_K_Å": {"Ca": 0.05, "Mg": 0.054, "Si": 0.041, "N": 0.057}, "rms_displacement_by_axis_at_298_K_Å": {"Ca": {"a": 0.105, "b": 0.076, "c": 0.091}, "Mg": {"a": 0.067, "b": 0.117, "c": 0.075}, "Si": {"a": 0.062, "b": 0.068, "c": 0.064}, "N": {"a": 0.078, "b": 0.08, "c": 0.09}}}, "ground_state": {"method": "r²SCAN", "program": "dft", "energy_above_hull_meV_per_atom": 0, "magnetic_order": "none"}, "notes_on_the_results": {"notes": ["The zone's boundary is listed only where a wave doubles the cell. The softest mode there has 78% of its kinetic energy on Ca and 11% on N, and moves the atoms mostly along a. Ca moves furthest."]}, "run_times": {"this_property": ["r²SCAN single point (26 atoms, 72 k-points): 37 s on 4 vCPUs (AMD EPYC).", "r²SCAN single point, 94 runs: from 13 s (26 atoms, 72 k-points) to 61 s (52 atoms, 36 k-points) on 16 vCPUs, summing to 54 min.", "r²SCAN DFPT permittivity and Born charges with their ground state (26 atoms, 32 k-points, further k-points of its own for the field's response): 17 s on 16 vCPUs (AMD EPYC).", "phonopy, phonon spectrum and thermal properties from given force constants (26 atoms): 17 s on 4 vCPUs (Intel Xeon).", "phonopy, phonon density of states from given force constants (26 atoms): 6 s on 4 vCPUs (Intel Xeon).", "phonopy, phonon dispersion from given force constants (26 atoms): 2 s on 4 vCPUs (Intel Xeon).", "Together these used 14 vCPU-hours."]}}